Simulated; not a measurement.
{"formula": "HgP15", "space_group": "P-1", "property": "orbital make-up of the electronic states", "method": {"name": "r²SCAN+rVV10, with Löwdin's projections of the states", "program": "our DFT code", "known_error": "In our tests on 61 crystals, our DFT code and VASP agreed within 0.05 eV on a centre and 1 point on a share nine times in ten, but another choice of orbitals often changes a share by 10 to 60% of itself, and typically moves a centre by 0.1 eV, or by 0.3 for an early metal's d and 0.7 for a metal's p."}, "notes": ["Our DFT code projects the states on free atoms' orbitals, made orthogonal by Löwdin's method, and our own script averages over energy, so counts and shares are approximate.", "A shell's centre is the mean energy of the middle 80% of its filled states, over all its element's atoms, and its marks are the means around their 10% and 90% points. Its count includes its share of the bonds, so a formally empty shell has one too.", "Energies are from the valence-band top, and states are counted down to −17 eV. A shell may have gaps between its marks, so its centre is a mean and needn't be a level. Weight in a distant band can pull a mark far out, and the centre too.", "The shares of the highest filled and the lowest empty state are means over any states that are degenerate with them. Those within 0.3 eV can differ, since a flatter band nearby can outweigh that state.", "These states are calculated without spin–orbit coupling, which would split Hg 5d."], "caution": "Some of these results are doubtful; see the notes after them.", "structure": {"cell": {"a": 7.074, "b": 9.18, "c": 11.345, "alpha": 97.79, "beta": 102.09, "gamma": 107.83}, "sites": [["Hg", "2i", 0.2403, 0.2088, 0.4784], ["P", "2i", -0.0039, 0.3329, 0.9131], ["P", "2i", 0.0696, 0.496, 0.3449], ["P", "2i", 0.0291, 0.9132, 0.1523], ["P", "2i", 0.0907, 0.7312, 0.7862], ["P", "2i", 0.0892, 0.9149, 0.3493], ["P", "2i", 0.247, 0.6283, 0.2343], ["P", "2i", 0.1937, 0.4147, 0.6636], ["P", "2i", 0.2485, 0.7981, 0.6422], ["P", "2i", 0.2862, 0.4346, 0.8664], ["P", "2i", 0.3247, 0.0105, 0.1056], ["P", "2i", 0.334, 0.6839, 0.9298], ["P", "2i", 0.369, 0.8544, 0.3711], ["P", "2i", 0.3955, 0.2648, 0.1463], ["P", "2i", 0.4422, 0.6463, 0.654], ["P", "2i", 0.4445, 0.0336, 0.7486]], "relaxed_in": "r²SCAN+rVV10", "starting_structure": "a guess, made by putting other elements into another crystal's structure, and relaxing or resizing it with learned potentials"}, "values": {"filled_shells": {"Hg 5d": {"electrons_per_atom": 9.9, "centre_eV": -7.01, "lower_mark_eV": -7.4, "upper_mark_eV": -6.3}, "P 3p": {"electrons_per_atom": 3.3, "centre_eV": -4.87, "lower_mark_eV": -11.0, "upper_mark_eV": -1.8}}, "shares_within_0.3_eV_of_the_valence_band_top_percent": {"P 3p": 53, "Hg 5d": 1, "the rest": 46}, "shares_within_0.3_eV_of_the_conduction_band_bottom_percent": {"P 3p": 58, "Hg 5d": 1, "the rest": 41}, "shares_of_the_highest_filled_state_percent": {"P 3p": 55, "Hg 5d": 1, "the rest": 44}, "shares_of_the_lowest_empty_state_percent": {"P 3p": 54, "Hg 5d": 1, "the rest": 45}}, "ground_state": {"method": "r²SCAN+rVV10", "program": "our DFT code", "energy_above_hull_meV_per_atom": 36, "magnetic_order": "none"}, "notes_on_the_results": {"notes": ["The rest of the states lies in shells that aren't named, such as most elements' outer s, or in no orbital, as between the atoms. At the valence-band top and conduction-band bottom it is so large that the named shells are a poor description. Most metals' empty p shells aren't projected on, so their neighbours' counts and shares take in part of that weight.", "The remaining notes are on the crystal's structure and ground state.", "The crystal's relaxation moved far from the starting structure.", "In r²SCAN+rVV10, a gap as narrow as this crystal's is often half the real one, or less."]}, "run_times": {"this_property": ["Our DFT code, r²SCAN+rVV10 single point with density of states (32 atoms, 60 k-points, 315-point k-mesh for the density of states): 2.5 min on 16 vCPUs (Intel Xeon)."]}}